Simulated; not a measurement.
{"film": "amorphous In–Zn oxide (In:Zn = 1:3)", "defect": "one added F", "series": "Added F atoms in amorphous In–Zn oxide (In:Zn = 1:3), from site to site", "method": "Plane-wave PAW DFT in our DFT code, at the one k-point (¼, ¼, ¼) and at the film's own fixed lattice. r²SCAN found the structures, with the middle of a smooth cutoff at 330 eV in the searches and then at 540 eV. HSE06, DD-PBE0 and HISS are single points at those structures, at 510 eV. DD-PBE0 has 1/ε∞ = 0.252 of exact exchange, by the film's calculated ε∞, and HISS is a double range-separated hybrid. An even number of electrons was relaxed without spin, and then tested for a lower magnetic state in r²SCAN, but not in the hybrids. \"HSE06, relaxed\" is no single point, but has each structure converged again in HSE06. At each charge DFT relaxed starting structures about the site. Where a first round of those gave a form of the wanted sort, with an even number of electrons, a learned potential proposed more. The lowest form of that sort was taken, which needn't be the lowest in the cell. Where hops were searched, it then settled, step by step, into any lower minimum that it reaches with its charge kept, either over less than 0.2 eV or, if that minimum is no hop away, by a way no higher than its lowest hop. The film wasn't annealed about it. Only the ion F⁻ was searched, between the film's atoms or in the place of an O that it pushes out. The first starts lay within about 3.5 Å of the chosen O, and were followed wherever they relaxed to. A hop moves the defect by over 1.5 Å, or changes which anions are bonded to each other. It keeps its charge all the way, and in r²SCAN has a barrier back of at least 0.15 eV. Ways on which the charge leaves for a band weren't aimed at, and don't count. A move of under 2.5 Å counts only if the ion both loses a metal and gains one. Changing places with an O was hardly searched. A hop may only cross the void that it's in, and leaving that can take several times as much, so the lowest doesn't show how mobile it is. A hop's barrier is r²SCAN's highest saddle over the start, with no zero-point energy or correction for images. Where it has several, those within 0.1 eV of that one were tested too, and some lower ones, as where its prefactor is large. Its rate adds the waiting time over any of them that lengthens the wait by a quarter or more in some method. An untested one may still be the slowest. A rate is along that one way, and counts no time in any minimum but the start. A hop's end may fall further. A single hop may be undone, so these aren't the activation energies of diffusion. Climbing-image nudged elastic bands (NEBs) ran towards the likeliest neighbouring minima. A saddle was sought at each hump, and any that converged was relaxed down both sides, until saddles, or NEBs with no hump, joined the two ends, or a few rounds had run. The lowest hops found are given, with each sort of end in turn. Rates are from harmonic transition-state theory with quantum modes and no thermal expansion, times Skodje and Truhlar's tunnelling factor for a parabolic barrier. A prefactor is one saddle's rate divided by exp(−barrier/kT), so it includes the zero-point energy, which the barrier leaves out. Every method's rate has r²SCAN's prefactor, in which any other mode within 15 cm⁻¹ of zero counts as 15. The modes are the whole cell's, at the lower cutoff. Structures and charges are r²SCAN's. A way that was still unjoined after a few rounds of NEBs was dropped, unless those put it under every joined hop, in which case more were run. In, Ga and Zn count as bonded to O, F or N within 2.65, 2.35 and 2.5 Å, and to Cl within 0.35 more. Two anions are bonded within 2.1 Å, or 2.3 with Cl. A metal's count of O leaves out an added O₂. Its bond to O is broken or made if it passes that length by 0.15 Å on both sides.", "film's_making": "The film is modelled by 7 cubic, periodic and stoichiometric cells of 153 atoms, with no surface and no hydrogen of their own. A learned potential cooled each from a melt, at 30 K/ps from 1,900 to 700 K, at no pressure. Most compositions were cooled more slowly, but those like this one then tend to crystallise. 3 more of this film's cells were dropped for beginning to crystallise. r²SCAN relaxed the cells to zero pressure, though a cube keeps a shear stress of about 1 GPa, and aged them: it put a vacancy (neutral, and +2) or a proton at each O, or a hydride beside each metal atom, relaxed, undid that and relaxed again, and kept any form that was over 0.04 eV lower with no O–O or metal–metal bond. A wider search can still find lower ones. A sputtered or ALD film isn't made so, and its structure may differ.", "known_errors": "At 14 sites of seven such defects in two compositions, r²SCAN's search was repeated with about twice the starts and paths. Two, of F and Cl in an O's place, found lower starts and hadn't ended. Of the others' 14 lowest barriers, eight stayed within 0.05 eV, and six fell, by 3 to 23%, so a lower hop is often missed. Converged again in cells four times as large, in r²SCAN at the lower cutoff, 13 barriers moved by 0.06 eV (root mean square; 4% of their mean), and one of them by about 20%. Another, which moves 26 atoms, didn't converge there. At the same structures, 94 r²SCAN barriers, none of them O₂'s, differed in VASP by 0.05 eV (root mean square; 4% of their mean), and the oxide ion's by 9%. Against the RPA at the same structures, 131 barriers of F, Cl, N₂ and the oxide ion differed by 8% in r²SCAN, 4% in HSE06, 5% in DD-PBE0 and 14% in HISS (root mean squares, over their mean of 1.3 eV). These defects' prefactors weren't tested, and nor was the harmonic approximation.", "lab_check": "We know of no measured barrier or rate that is surely this defect's, so these values are unchecked.", "cell": {"atoms": "In18 Zn54 O81", "side_Å": 12.27, "film's_density_g/cm³": 6.03}, "site": "cell 2, site 141, an O that was chosen at random, apart from its cell's others", "charges": [{"charge": "−1", "start": {"it_is": "a fluoride ion", "its_anions": [{"atom": "F", "its_metals_(and_how_many_O_each_has)": "Zn at 2.05 Å (4 O), Zn at 2.05 Å (4 O), In at 2.19 Å (5 O)", "Bader_charge_e": -0.8}]}, "search": "21 relaxations at neighbouring places, 31 NEBs and 35 saddles, some of which may be the same", "hops": [{"hop": "F moves to another place", "its_move_Å": 2.67, "its_metals": {"kept": "Zn", "lost": "InZn", "gained": "In2Zn"}, "saddles_on_the_way": 1, "film's_change": {"furthest_move": "F by 2.67 Å", "move_over_0.5_Å": "1 F, 2 O, 2 Zn and 1 In", "bonds_broken": "3 In–O and 5 Zn–O", "bonds_made": "2 In–O and 2 Zn–O"}, "saddle": {"its_unstable_mode_moves_most": "F", "its_anions": [{"atom": "F", "its_metals_(and_how_many_O_each_has)": "Zn at 2.03 Å (4 O), Zn at 2.12 Å (4 O), Zn at 2.36 Å (4 O), In at 2.41 Å (5 O)", "Bader_charge_e": -0.81}], "atoms_within_3.5_Å_of_the_moving_F_xyz": "F 0.00 0.00 0.00; Zn 1.43 1.22 0.76; Zn -1.28 0.36 1.65; Zn -1.99 0.47 -1.17; In 1.06 -0.52 -2.10; O -2.29 -0.84 0.35; O 2.03 1.03 -1.07; O 0.55 1.00 2.53; O -0.08 -2.31 -1.68; O -0.60 0.68 -2.73; Zn -2.00 -2.09 -1.11; O 0.21 3.09 0.67; O 2.60 -1.57 -0.99; In 1.35 -3.01 -0.09; O 1.71 -2.08 1.96", "imaginary_wavenumber_cm⁻¹": 27}, "end": {"it_is": "a fluoride ion", "its_anions": [{"atom": "F", "its_metals_(and_how_many_O_each_has)": "Zn at 2.07 Å (4 O), In at 2.23 Å (5 O), Zn at 2.39 Å (4 O), In at 2.56 Å (5 O)", "Bader_charge_e": -0.81}]}, "end_over_the_start_eV": {"r²SCAN": 0.44, "HSE06": 0.44, "DD-PBE0": 0.44, "HISS": 0.41, "HSE06, relaxed": 0.45}, "barrier_eV": {"r²SCAN": 0.7, "HSE06": 0.74, "DD-PBE0": 0.74, "HISS": 0.75, "HSE06, relaxed": 0.74}, "barrier's_range_across_methods": {"eV": 0.05, "percent_of_their_mean": 7}, "zero-point_change_eV": -0.01, "rates": {"100 °C": {"prefactor_THz": 43.0, "log10_of_the_rate_per_second": {"r²SCAN": 4.2, "HSE06": 3.7, "DD-PBE0": 3.7, "HISS": 3.5, "HSE06, relaxed": 3.6}, "range_in_decades": 0.7}, "250 °C": {"prefactor_THz": 47.0, "log10_of_the_rate_per_second": {"r²SCAN": 6.9, "HSE06": 6.6, "DD-PBE0": 6.6, "HISS": 6.4, "HSE06, relaxed": 6.5}, "range_in_decades": 0.5}, "400 °C": {"prefactor_THz": 48.0, "log10_of_the_rate_per_second": {"r²SCAN": 8.4, "HSE06": 8.2, "DD-PBE0": 8.2, "HISS": 8.1, "HSE06, relaxed": 8.1}, "range_in_decades": 0.4}}}, {"hop": "F moves to another place", "its_move_Å": 3.12, "its_metals": {"kept": "none", "lost": "InZn2", "gained": "Zn3"}, "saddles_on_the_way": 1, "film's_change": {"furthest_move": "F by 3.12 Å", "move_over_0.5_Å": "1 F, 2 Zn and 2 O", "bonds_broken": "2 Zn–O"}, "saddle": {"its_unstable_mode_moves_most": "F", "its_anions": [{"atom": "F", "its_metals_(and_how_many_O_each_has)": "Zn at 2.05 Å (4 O), Zn at 2.11 Å (4 O), Zn at 2.18 Å (5 O)", "Bader_charge_e": -0.81}], "atoms_within_3.5_Å_of_the_moving_F_xyz": "F 0.00 0.00 0.00; Zn 1.38 0.07 -1.51; Zn 0.71 -1.81 0.82; Zn 0.94 1.70 0.99; O -1.22 1.79 1.12; O 1.33 -1.82 -1.04; O -0.39 -1.18 2.40; O 1.11 2.17 -1.19; In -2.49 1.52 -0.49; Zn -1.20 0.72 2.66; O -1.61 1.55 -2.42; Zn -2.20 -1.68 1.81; Zn -0.82 0.01 -3.26; O 2.65 -1.59 1.38; O 2.91 1.28 1.22; O -1.46 -1.71 -2.62", "imaginary_wavenumber_cm⁻¹": 87}, "end": {"it_is": "a fluoride ion", "its_anions": [{"atom": "F", "its_metals_(and_how_many_O_each_has)": "Zn at 1.93 Å (3 O), Zn at 2.02 Å (3 O), Zn at 2.22 Å (4 O)", "Bader_charge_e": -0.8}]}, "end_over_the_start_eV": {"r²SCAN": 0.57, "HSE06": 0.53, "DD-PBE0": 0.53, "HISS": 0.48, "HSE06, relaxed": 0.53}, "barrier_eV": {"r²SCAN": 1.31, "HSE06": 1.33, "DD-PBE0": 1.33, "HISS": 1.39, "HSE06, relaxed": 1.33}, "barrier's_range_across_methods": {"eV": 0.09, "percent_of_their_mean": 7}, "zero-point_change_eV": -0.01, "rates": {"100 °C": {"prefactor_THz": 13.0, "log10_of_the_rate_per_second": {"r²SCAN": -4.5, "HSE06": -4.8, "DD-PBE0": -4.9, "HISS": -5.7, "HSE06, relaxed": -4.8}, "range_in_decades": 1.2}, "250 °C": {"prefactor_THz": 14.0, "log10_of_the_rate_per_second": {"r²SCAN": 0.5, "HSE06": 0.4, "DD-PBE0": 0.3, "HISS": -0.3, "HSE06, relaxed": 0.3}, "range_in_decades": 0.8}, "400 °C": {"prefactor_THz": 14.0, "log10_of_the_rate_per_second": {"r²SCAN": 3.4, "HSE06": 3.2, "DD-PBE0": 3.2, "HISS": 2.7, "HSE06, relaxed": 3.2}, "range_in_decades": 0.7}}}], "barriers_of_the_other_hops_that_were_found,_in_r²SCAN_at_the_lower_cutoff_eV": [1.37, 1.55, 1.91, 2.58]}], "note_on_the_runs": "A run of rough relaxations has up to four, with the time of all and the steps of the longest.", "run_times": ["rough r²SCAN relaxations of a search, in our DFT code, 6 runs (154 atoms): 414 to 1,605 s each on 4 vCPUs (AMD EPYC, Intel Xeon).", "rough r²SCAN bands, with their saddles and descents, in our DFT code, 31 runs (154 atoms): 157 to 6,544 s each on 4 vCPUs (AMD EPYC, Intel Xeon).", "r²SCAN saddle search and single point, in our DFT code, 2 runs (154 atoms): 403 to 1,189 s each on 8 vCPUs (Intel Xeon).", "single points in HSE06, DD-PBE0, HISS, with the search for lower states, in our DFT code, 4 runs (154 atoms): 35 to 37 s each on one H100.", "HSE06 saddle search and single point, in our DFT code, 2 runs (154 atoms): 24 to 26 s each on one H100.", "r²SCAN relaxation and single point, in our DFT code, 2 runs (154 atoms): 160 to 240 s each on 8 vCPUs (AMD EPYC, Intel Xeon).", "HSE06 relaxation and single point, in our DFT code, 2 runs (154 atoms): 19 to 26 s each on one H100.", "the whole cell's rough r²SCAN force constants, by finite differences, in our DFT code, 3 runs (154 atoms): 151 to 152 s each on one H100."]}